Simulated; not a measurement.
{"formula": "SrGaSbO", "space_group": "P6_3mc", "property": "lattice thermal conductivity", "of": {"temperature_K": 600}, "method": {"name": "the phonons' Boltzmann equation with three-phonon, four-phonon and isotope scattering, and wave-like tunnelling between branches, on forces from r²SCAN", "program": "The DFT code, phono3py 4.13 and FourPhonon 1.3, with our own scripts for the force constants", "known_error": "In our test of r²SCAN near 300 K on 44 crystals that are bonded in three dimensions, it lay typically 13% above single crystals' measured values and 50% above polycrystals', and one in ten was off by a factor of 2."}, "notes": ["The crystal is taken as perfectly ordered, and any mixing of its elements on one kind of site, as in a solid solution, would usually lower the conductivity, and greatly if their masses differ widely.", "The conductivity is a mean over directions, for the perfect lattice as it is at 0 K, whether or not that survives to this temperature.", "The force constants were fitted to the forces in 108 randomly displaced supercells, with Born charges found by perturbation theory with r²SCAN.", "The strongest bonds set the cubic forces' share, which says little of a loosely held atom.", "The carriers' medians are weighted by the heat that each mode carries, and that of the free path needn't be the product of the other two. These medians follow whichever modes still carry the heat, so more scattering can raise them.", "The carriers' speed along a direction is only its part that way, and the figures that name no direction are of the mean.", "Branches are counted from the lowest at each wavevector.", "The phonons' mesh has 1,445 wavevectors, and a listed mode's share of the heat is that of all its equivalent wavevectors together. The modes nearest Γ also stand for the longer waves that the mesh misses, so their shares, and those of the lowest frequencies, depend on the mesh. The four-phonon rates are sampled at random, so the lifetime and share of a mode that is scattered mostly that way can be far off.", "Tunnelling between branches is in the conductivity, and is left out of the shares of the heat and of the medians.", "Wavevectors q are in the reciprocal axes of the conventional cell.", "The values leave out spin–orbit coupling.", "The remaining notes are on the crystal's structure and ground state.", "The gap in r²SCAN is typically 20 to 30% too narrow, by our tests.", "With spin–orbit coupling a gap in r²SCAN is usually too narrow, so it needn't be nearer the real one than the gap without."], "caution": "Some of these results are doubtful; see the notes after them.", "structure": {"cell": {"a": 4.216, "c": 12.336}, "sites": [["Sr", "2b", "1/3", "2/3", 0], ["Ga", "2a", 0, 0, 0.2012], ["Sb", "2b", "1/3", "2/3", 0.2857], ["O", "2a", 0, 0, 0.0501]], "relaxed_in": "r²SCAN", "starting_structure": "a guess, made by putting other elements into another crystal's structure, and relaxing or resizing it with learned potentials"}, "values": {"conductivity_W_per_m_K": 3.1, "conductivity_by_axis_W_per_m_K": {"a": 4.0, "b": 4.0, "c": 1.5}, "isotopically_pure_conductivity_W_per_m_K": 3.2, "conductivity_in_100_nm_grains_W_per_m_K": 2.3, "conductivity_by_axis_within_one_100_nm_grain_W_per_m_K": {"a": 2.9, "b": 2.9, "c": 1.2}, "frequency_below_which_heat_is_carried_in_100_nm_grains_cm-1": {"50%": 64, "90%": 117}, "percent_of_heat_by_the_lowest_three_branches_in_100_nm_grains": 56, "lattice_thermal_diffusivity_mm2_per_s": 1.9, "isochoric_heat_capacity_MJ_per_m3_K": 1.7, "heat_carriers": {"median_free_path_nm": 15, "median_speed_km_per_s": 2.0, "median_lifetime_ps": 7.2, "percent_of_heat_capacity_that_carries_half_the_heat": 2.7}, "heat_carriers_along_the_best_direction": {"median_speed_km_per_s": 1.6, "median_lifetime_ps": 7.2, "percent_of_heat_capacity_that_carries_half_the_heat": 1.7}, "heat_carriers_along_the_worst_direction": {"median_speed_km_per_s": 1.4, "median_lifetime_ps": 7.8, "percent_of_heat_capacity_that_carries_half_the_heat": 0.76}, "frequency_below_which_heat_is_carried_cm-1": {"50%": 54, "90%": 108}, "percent_of_heat_by_frequency_cm-1": {"0 to 20": 11, "20 to 40": 24, "40 to 60": 23, "60 to 80": 21, "80 to 100": 9, "100 to 120": 6, "120 to 140": 3, "over 140": 4}, "percent_of_heat_by_branch": {"1": 19, "2": 25, "3": 21, "4": 8, "5": 7, "6": 5, "7 to 24": 15}, "modes_that_carry_the_most_heat": [{"branch": 3, "at": "q = (1/17, 0, 0)", "equivalent_wavevectors": 6, "frequency_cm-1": 25, "speed_km_per_s": 4.5, "lifetime_ps": 68, "percent_of_heat": 7.2}, {"branch": 2, "at": "q = (1/17, 0, 0)", "equivalent_wavevectors": 6, "frequency_cm-1": 14, "speed_km_per_s": 2.5, "lifetime_ps": 180, "percent_of_heat": 5.6}, {"branch": 3, "at": "q = (1/17, 0, 1/5)", "equivalent_wavevectors": 12, "frequency_cm-1": 31, "speed_km_per_s": 4.1, "lifetime_ps": 17, "percent_of_heat": 2.6}, {"branch": 2, "at": "q = (1/17, 0, 1/5)", "equivalent_wavevectors": 12, "frequency_cm-1": 19, "speed_km_per_s": 2.5, "lifetime_ps": 36, "percent_of_heat": 2.0}, {"branch": 1, "at": "q = (1/17, 0, 1/5)", "equivalent_wavevectors": 12, "frequency_cm-1": 18, "speed_km_per_s": 2.3, "lifetime_ps": 34, "percent_of_heat": 1.7}, {"branch": 3, "at": "q = (1/17, 1/17, 0)", "equivalent_wavevectors": 6, "frequency_cm-1": 42, "speed_km_per_s": 4.1, "lifetime_ps": 24, "percent_of_heat": 1.6}, {"branch": 2, "at": "q = (1/17, 1/17, 0)", "equivalent_wavevectors": 6, "frequency_cm-1": 24, "speed_km_per_s": 2.5, "lifetime_ps": 46, "percent_of_heat": 1.1}, {"branch": 5, "at": "q = (2/17, 1/17, 1/5)", "equivalent_wavevectors": 24, "frequency_cm-1": 64, "speed_km_per_s": 3.6, "lifetime_ps": 6.4, "percent_of_heat": 1.1}], "heat_capacity_weighted_anharmonic_linewidth_percent_of_frequency": 3.5, "cubic_forces_at_classical_thermal_displacements_percent_of_harmonic": 29, "four_phonon_percent_of_heat_carrying_phonons_scattering": 15, "tunnelling_percent_of_conductivity": 3}, "ground_state": {"method": "r²SCAN", "program": "dft", "energy_above_hull_meV_per_atom": 7, "magnetic_order": "none"}, "notes_on_the_results": {"notes": ["The conductivity would be 20% higher without four-phonon scattering, and 4% lower in the relaxation-time approximation.", "Our own correction for the longest sound waves, which phono3py's mesh samples poorly, gives 9% of the conductivity.", "The grains' walls are taken to scatter every phonon. The conductivity in grains includes 0.10 W/(m K) of tunnelling, which was calculated again with the walls' scattering added to the modes' widths. The values by axis within one grain include tunnelling.", "Tunnelling isn't calculated again for the mean values without four-phonon scattering and with one isotope of each element, but is held at 0.10 W/(m K).", "By the fitted force constants, the lowest optical mode at Γ is 44 cm⁻¹, moving the atoms mostly perpendicular to c, with 46% of its kinetic energy on Sb, 27% on Ga and 23% on Sr; and the lowest mode of the waves that double the cell, at A, is 28 cm⁻¹, moving the atoms mostly perpendicular to c, with 43% of its kinetic energy on Sb, 28% on Sr and 24% on Ga. Under 40 cm⁻¹ the fit can be off by tens of cm⁻¹, and can hide a weak instability. A mode can be low because its atoms are heavy, so these shares needn't show which atom is held most loosely.", "A separate calculation of its harmonic spectrum, by frozen waves, found no imaginary mode at its own wavevectors.", "The remaining notes are on the crystal's structure and ground state.", "The crystal lies 7 meV per atom above another structure of this formula, one from our own calculations in space group R3m."]}, "run_times": {"this_property": ["Drawing of randomly displaced supercells: 1 s on 4 vCPUs (AMD EPYC).", "r²SCAN single point, 84 runs: from 9 s (40 atoms, 8 k-points) to 21 s (40 atoms, 24 k-points) on 16 vCPUs (AMD EPYC), summing to 16 min.", "r²SCAN single point, 28 runs: from 18 s to 35 s (both of those: 32 atoms, 2×2×2 k-mesh) on 4 vCPUs (AMD EPYC), summing to 11 min.", "r²SCAN DFPT permittivity and Born charges with their ground state (8 atoms, 147 k-points, 720-point k-mesh for the density and further k-points of its own for the field's response): 62 s on 16 vCPUs (AMD EPYC).", "phono3py and FourPhonon, phonon Boltzmann transport with three-phonon scattering and randomly sampled four-phonon processes, after a fit of force constants to given forces (8 atoms, 1,445 three-phonon q-points): 2.8 min on 16 vCPUs (AMD EPYC).", "Together these used 6.1 vCPU-hours."]}}